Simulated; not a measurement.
{"material": "amorphous Al₅₂Si₂₇Mg₁₃Ti₈ oxide", "family": "silicate, aluminate and oxynitride glasses", "design": {"Al": 52, "Mg": 13, "Sr": 0, "La": 0, "Y": 0, "Sc": 0, "Ta": 0, "Ti": 8, "nitrogen": 0}, "nominal_atomic_percent": {"Al": 19.92, "Si": 10.35, "Mg": 4.98, "Ti": 3.06, "O": 61.69}, "method": "One small cell of this glass, which a learned potential quenched from the melt. r²SCAN in the DFT code relaxed the atoms without spin, in a cell whose volume the potential had set, and HSE06 was run on the result. A gap lies between a cell's highest filled and lowest empty levels at Γ, so tail and defect states count. The formation energy is from the elements' crystals and O₂ and N₂ molecules, with no correction. The quench is many orders of magnitude faster than any real melt's, and the glass has no hydrogen or pores, so a deposited film may be denser or lighter. This composition may crystallise or unmix when it is really melted.", "check_against_measurements": "None of these values has been checked against measurements.", "atoms_in_the_cell": {"Al": 16, "Mg": 4, "O": 50, "Si": 9, "Ti": 2}, "shows_crystalline_order": false, "formation_energy_ev_per_atom": -3.04, "r2scan_gap_ev": 2.941, "hse06_gap_ev": 4.323, "relaxation": {"converged": true, "steps": 7, "energy_change_ev": -0.094, "largest_force_left_ev_per_angstrom": 0.022}, "structure_from_the_learned_potential": {"cubic_cell_side_angstrom": 10.103, "positions_angstrom": {"Al": [[9.871, 7.326, 8.166], [2.935, 7.956, 8.923], [5.887, 6.948, 7.758], [9.635, 4.217, 7.178], [9.34, 5.502, 2.406], [9.465, 8.317, 1.103], [10.051, 7.292, 4.271], [5.087, 9.384, 6.383], [1.257, 0.573, 9.961], [7.677, 2.554, 2.36], [6.448, 0.129, 3.728], [3.779, 6.621, 1.674], [2.422, 3.562, 8.074], [7.768, 4.492, 4.641], [1.969, 9.728, 5.316], [1.305, 6.114, 9.953]], "Mg": [[8.028, 5.192, 9.265], [1.646, 4.516, 4.897], [5.621, 4.628, 1.167], [4.614, 4.455, 5.519]], "O": [[1.227, 3.935, 6.829], [5.957, 2.822, 1.834], [6.417, 2.657, 7.418], [8.337, 4.077, 2.989], [0.914, 2.291, 0.519], [7.159, 6.107, 4.657], [9.945, 1.073, 8.814], [2.017, 4.501, 9.521], [3.604, 8.784, 5.501], [6.934, 6.945, 9.153], [7.677, 1.383, 3.647], [1.541, 7.103, 8.255], [6.125, 4.303, 9.442], [6.709, 8.551, 3.865], [1.484, 8.069, 4.707], [8.614, 3.606, 5.906], [6.342, 8.032, 6.382], [1.444, 3.288, 3.105], [9.241, 3.599, 8.855], [3.329, 3.212, 4.73], [3.368, 2.152, 2.104], [2.722, 7.107, 0.378], [8.861, 7.983, 5.31], [5.912, 5.331, 7.066], [6.294, 3.497, 4.864], [5.926, 0.536, 5.407], [7.706, 8.488, 1.024], [5.273, 0.366, 2.482], [4.406, 7.758, 8.079], [8.402, 2.187, 0.821], [2.56, 1.896, 8.684], [9.217, 8.877, 7.915], [3.498, 7.455, 3.126], [4.574, 0.337, 7.637], [9.645, 7.334, 2.56], [0.054, 5.541, 4.186], [7.85, 5.764, 1.144], [9.138, 5.838, 7.631], [2.717, 9.697, 9.395], [5.483, 6.705, 1.253], [0.674, 5.126, 1.36], [0.981, 0.107, 6.628], [0.454, 9.602, 0.902], [8.513, 1.003, 6.573], [9.859, 7.057, 9.955], [4.684, 1.29, 0.029], [4.058, 3.816, 7.537], [3.176, 5.95, 5.247], [2.215, 0.832, 4.14], [3.59, 4.833, 1.646]], "Si": [[4.866, 1.617, 1.607], [3.763, 0.827, 8.883], [5.628, 3.961, 7.963], [9.646, 0.199, 7.356], [7.307, 7.655, 5.032], [9.535, 2.363, 9.843], [6.963, 7.12, 0.691], [3.056, 7.422, 4.641], [2.652, 2.273, 3.637]], "Ti": [[7.125, 2.048, 5.843], [2.007, 3.821, 1.345]]}}, "structure_relaxed_by_dft": {"cubic_cell_side_angstrom": 10.103, "positions_angstrom": {"Al": [[9.88, 7.311, 8.158], [2.954, 7.967, 8.914], [5.9, 6.943, 7.74], [9.634, 4.191, 7.168], [9.338, 5.502, 2.44], [9.465, 8.304, 1.07], [10.064, 7.311, 4.247], [5.086, 9.378, 6.429], [1.258, 0.577, 9.954], [7.68, 2.55, 2.383], [6.421, 0.124, 3.731], [3.796, 6.644, 1.676], [2.409, 3.562, 8.079], [7.74, 4.488, 4.666], [1.974, 9.741, 5.323], [1.326, 6.12, 9.94]], "Mg": [[8.049, 5.181, 9.275], [1.653, 4.538, 4.916], [5.619, 4.617, 1.144], [4.607, 4.463, 5.506]], "O": [[1.226, 3.922, 6.825], [5.949, 2.831, 1.858], [6.401, 2.644, 7.396], [8.339, 4.076, 3.019], [0.884, 2.282, 0.53], [7.188, 6.117, 4.644], [9.94, 1.062, 8.816], [2.019, 4.522, 9.509], [3.604, 8.8, 5.514], [6.944, 6.904, 9.137], [7.633, 1.393, 3.682], [1.556, 7.124, 8.245], [6.137, 4.28, 9.43], [6.72, 8.549, 3.84], [1.5, 8.088, 4.687], [8.605, 3.591, 5.899], [6.363, 8.03, 6.374], [1.436, 3.294, 3.102], [9.237, 3.585, 8.855], [3.306, 3.239, 4.731], [3.373, 2.171, 2.12], [2.742, 7.114, 0.368], [8.885, 8.007, 5.293], [5.898, 5.318, 7.056], [6.281, 3.49, 4.874], [5.906, 0.521, 5.413], [7.709, 8.465, 1.002], [5.256, 0.36, 2.468], [4.436, 7.815, 8.051], [8.385, 2.184, 0.828], [2.518, 1.89, 8.71], [9.215, 8.861, 7.935], [3.551, 7.468, 3.144], [4.536, 0.387, 7.629], [9.635, 7.331, 2.546], [0.083, 5.565, 4.198], [7.85, 5.738, 1.14], [9.156, 5.818, 7.618], [2.735, 9.703, 9.412], [5.489, 6.684, 1.219], [0.698, 5.129, 1.391], [0.981, 0.088, 6.64], [0.457, 9.589, 0.875], [8.498, 0.973, 6.57], [9.859, 7.006, 9.943], [4.675, 1.339, 0.027], [4.054, 3.788, 7.558], [3.178, 5.972, 5.277], [2.224, 0.847, 4.148], [3.572, 4.848, 1.662]], "Si": [[4.867, 1.626, 1.618], [3.746, 0.845, 8.895], [5.623, 3.953, 7.956], [9.632, 0.181, 7.358], [7.331, 7.673, 5.014], [9.513, 2.339, 9.844], [6.977, 7.097, 0.673], [3.066, 7.439, 4.65], [2.642, 2.29, 3.637]], "Ti": [[7.116, 2.033, 5.832], [1.992, 3.824, 1.356]]}}, "run_times": ["a learned potential's quench at 7 K/ps in LAMMPS, 4 melts to a run, 4 runs (399 to 402 atoms): 3,214 to 5,172 s each on 4 vCPUs (AMD EPYC, Intel Xeon).", "a learned potential's quench of 6 small cells in LAMMPS (81 atoms): 313 s on 4 vCPUs (AMD EPYC).", "r²SCAN relaxation, 6 runs (78 to 81 atoms): 20 to 57 s each on 16 vCPUs (AMD EPYC, Intel Xeon).", "r²SCAN single point, 6 runs (78 to 81 atoms): 7 to 11 s each on 16 vCPUs (AMD EPYC).", "HSE06 single point, 6 runs (78 to 81 atoms): 13 to 31 s each on 16 vCPUs (AMD EPYC, Intel Xeon)."]}